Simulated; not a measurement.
{"formula": "V2Te", "space_group": "P4/nmm", "property": "pair of antisites", "of": {"defect": "Te and V on each other's sites", "charge": 0}, "method": {"name": "r²SCAN+rVV10 supercell, relaxed in a fixed cell", "program": "dft", "known_error": "It wasn't checked against measurement; in our tests larger cells changed it by up to 0.52 eV, and may change it by more where the two atoms aren't neighbours or leave their sites."}, "notes": ["An element's sites are numbered in the order in which the structure lists them.", "The values leave out spin–orbit coupling.", "The remaining notes are on the crystal's structure and ground state.", "r²SCAN+rVV10 can give a metal moments that are too large, or that the real one lacks, and can choose the wrong order."], "caution": "The crystal's structure or ground state is in some doubt; see the notes after the results.", "values": {"energy_to_exchange_two_nearby_atoms_eV": null}, "structure": {"origin_choice": 2, "cell": {"a": 3.237, "c": 10.495}, "sites": [["V", "2c", 0.25, 0.25, 0.0676], ["V", "2c", 0.25, 0.25, 0.8073], ["Te", "2c", 0.25, 0.25, 0.3388]], "relaxed_in": "r²SCAN+rVV10", "starting_structure": "a guess, made by putting other elements into a structure that a learned potential had relaxed, and scaling its cell"}, "ground_state": {"method": "r²SCAN+rVV10", "program": "dft", "energy_above_hull_meV_per_atom": 221, "magnetic_order": "antiferromagnetic", "kind_of_order_is_decided_in_this_method": false}, "notes_on_the_results": {"notes": ["Its energy isn't settled. It changes the moments of atoms over 5.3 Å away by up to 0.9 μB, so the supercell has left the crystal's magnetic state. In a supercell of 108 atoms that repeats every 9.7 Å, the calculation gave 0.79 eV for the exchange of Te–V1 (2.85 Å). The cell's net moment changed by 1.62 μB. A lone swap's energy in this crystal may be very different, so nothing here counts as a value. A learned potential (PET-OMat) gave DFT its first guess.", "The remaining notes are on the crystal's structure and ground state.", "The magnetic order is undecided, since the lowest states are too close to rank with confidence."]}, "run_times": {"this_property": ["The learned potential PET-OMat, relaxations of a supercell with an antisite pair (108 atoms, 2 defect positions): 36 s on 16 vCPUs (AMD EPYC).", "r²SCAN+rVV10 relaxation in a fixed cell, 2 runs (108 atoms, 8 k-points, spin-polarised, 5 steps): 2.2 to 3.2 min each on 16 vCPUs (Intel Xeon).", "r²SCAN+rVV10 single point, 3 runs (spin-polarised): from 24 s (12 atoms, 648 k-points) to 12 min (108 atoms, 72 k-points) on 16 vCPUs (Intel Xeon), summing to 14 min.", "r²SCAN+rVV10 single point (12 atoms, 72 k-points, spin-polarised): 14 s on 4 vCPUs (Intel Xeon).", "Together these used 5.4 vCPU-hours.", "Its runs, timed or not, include those on the perfect crystal."]}}